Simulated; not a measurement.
{"film": "amorphous In–Ga–Zn oxide (In:Ga:Zn = 10:1:1)", "defect": "one F in place of an O", "series": "F atoms in place of O in amorphous In–Ga–Zn oxide (In:Ga:Zn = 10:1:1), from site to site", "method": "Plane-wave PAW DFT in our DFT code, at the one k-point (¼, ¼, ¼) and at the film's own fixed lattice. r²SCAN found the structures, with the middle of a smooth cutoff at 330 eV in the searches and then at 540 eV. HSE06, DD-PBE0 and HISS are single points at those structures, at 510 eV. DD-PBE0 has 1/ε∞ = 0.25 of exact exchange, by the film's calculated ε∞, and HISS is a double range-separated hybrid. An even number of electrons was relaxed without spin, and then tested for a lower magnetic state in r²SCAN, but not in the hybrids. \"HSE06, relaxed\" is no single point, but has each structure converged again in HSE06. At each charge DFT relaxed starting structures about the site. Where a first round of those gave a form of the wanted sort, with an even number of electrons, a learned potential proposed more. The lowest form of that sort was taken, which needn't be the lowest in the cell. Where hops were searched, it then settled, step by step, into any lower minimum that it reaches with its charge kept, either over less than 0.2 eV or, if that minimum is no hop away, by a way no higher than its lowest hop. The film wasn't annealed about it. At +1 it's the ion F⁻ at the chosen O's site, or within 2.5 Å of it. At −1, r²SCAN searched for a form that traps two further electrons on metals, of which one lies within 4.2 Å of that site or of the ion. Where there is none, or the level (+1/−1) lies over the conduction edge, it's a shallow donor as far as this search shows, and any such trap is at most metastable. Its starts had the ion at or beside its site, so that form and level are for an ion that has had no time to diffuse away. Parting into a neutral vacancy and a distant ion is often lower, and is estimated apart, where both were calculated. That adds the vacancy's formation energy to that of the added ion that is its cell's lowest in r²SCAN, with no interaction or barrier. Charge 0 wasn't searched, since all three traps of one electron that we tested gave it to the band in a larger cell. A hop moves the defect by over 1.5 Å, or changes which anions are bonded to each other. It keeps its charge all the way, and in r²SCAN has a barrier back of at least 0.15 eV. Ways on which the charge leaves for a band weren't aimed at, and don't count. A move of under 2.5 Å counts only if the ion both loses a metal and gains one. Changing places with an O was hardly searched. A hop may only cross the void that it's in, and leaving that can take several times as much, so the lowest doesn't show how mobile it is. Its hops were aimed at places between the film's atoms. Most leave its own site vacant, though an O may move in. Those by way of a second vacancy, which may be far lower, weren't searched. A hop's barrier is r²SCAN's highest saddle over the start, with no zero-point energy or correction for images. Where it has several, those within 0.1 eV of that one were tested too, and some lower ones, as where its prefactor is large. Its rate adds the waiting time over any of them that lengthens the wait by a quarter or more in some method. An untested one may still be the slowest. A rate is along that one way, and counts no time in any minimum but the start. A hop's end may fall further. A single hop may be undone, so these aren't the activation energies of diffusion. Climbing-image nudged elastic bands (NEBs) ran towards the likeliest neighbouring minima. A saddle was sought at each hump, and any that converged was relaxed down both sides, until saddles, or NEBs with no hump, joined the two ends, or a few rounds had run. The lowest hops found are given, with each sort of end in turn. Rates are from harmonic transition-state theory with quantum modes and no thermal expansion, times Skodje and Truhlar's tunnelling factor for a parabolic barrier. A prefactor is one saddle's rate divided by exp(−barrier/kT), so it includes the zero-point energy, which the barrier leaves out. Every method's rate has r²SCAN's prefactor, in which any other mode within 15 cm⁻¹ of zero counts as 15. The modes are the whole cell's, at the lower cutoff. Structures and charges are r²SCAN's. A way that was still unjoined after a few rounds of NEBs was dropped, unless those put it under every joined hop, in which case more were run. In, Ga and Zn count as bonded to O, F or N within 2.65, 2.35 and 2.5 Å, and to Cl within 0.35 more. Two anions are bonded within 2.1 Å, or 2.3 with Cl. A metal's count of O leaves out an added O₂. Its bond to O is broken or made if it passes that length by 0.15 Å on both sides.", "film's_making": "The film is modelled by 7 cubic, periodic and stoichiometric cells of 177 atoms, with no surface and no hydrogen of their own. A learned potential cooled each from a melt, at 30 K/ps from 1,900 to 700 K, at no pressure. Most compositions were cooled more slowly, but those like this one then tend to crystallise. 1 more of this film's cells was dropped for beginning to crystallise. r²SCAN relaxed the cells to zero pressure, though a cube keeps a shear stress of about 1 GPa, and aged them: it put a vacancy (neutral, and +2) or a proton at each O, or a hydride beside each metal atom, relaxed, undid that and relaxed again, and kept any form that was over 0.04 eV lower with no O–O or metal–metal bond. A wider search can still find lower ones. A sputtered or ALD film isn't made so, and its structure may differ.", "known_errors": "At 14 sites of seven such defects in two compositions, r²SCAN's search was repeated with about twice the starts and paths. Two, of F and Cl in an O's place, found lower starts and hadn't ended. Of the others' 14 lowest barriers, eight stayed within 0.05 eV, and six fell, by 3 to 23%, so a lower hop is often missed. Converged again in cells four times as large, in r²SCAN at the lower cutoff, 13 barriers moved by 0.06 eV (root mean square; 4% of their mean), and one of them by about 20%. Another, which moves 26 atoms, didn't converge there. At the same structures, 94 r²SCAN barriers, none of them O₂'s, differed in VASP by 0.05 eV (root mean square; 4% of their mean), and the oxide ion's by 9%. Against the RPA at the same structures, 131 barriers of F, Cl, N₂ and the oxide ion differed by 8% in r²SCAN, 4% in HSE06, 5% in DD-PBE0 and 14% in HISS (root mean squares, over their mean of 1.3 eV). These defects' prefactors weren't tested, and nor was the harmonic approximation.", "lab_check": "We know of no measured barrier or rate that is surely this defect's, so these values are unchecked.", "cell": {"atoms": "In60 Ga6 Zn6 O105", "side_Å": 13.31, "film's_density_g/cm³": 6.57}, "site": "cell 2, site 94 (In3), an O that was chosen at random, apart from its cell's others", "charges": [{"charge": "+1", "start": {"it_is": "a fluoride ion", "its_anions": [{"atom": "F", "its_metals_(and_how_many_O_each_has)": "In at 2.22 Å (4 O), In at 2.26 Å (5 O), In at 2.35 Å (5 O)", "Bader_charge_e": -0.8}]}, "search": "18 relaxations at neighbouring places, 14 NEBs and 13 saddles, some of which may be the same", "hops": [{"hop": "F moves to another place", "its_move_Å": 3.31, "its_metals": {"kept": "none", "lost": "In3", "gained": "In2"}, "from_its_site_at_the_start_and_the_end_Å": [0.1, 3.3], "an_O_ends_within_1_Å_of_where_it_was": false, "saddles_on_the_way": 1, "film's_change": {"furthest_move": "F by 3.31 Å", "move_over_0.5_Å": "1 F", "bonds_made": "1 In–O"}, "saddle": {"its_unstable_mode_moves_most": "F", "its_anions": [{"atom": "F", "its_metals_(and_how_many_O_each_has)": "In at 2.47 Å (5 O)", "Bader_charge_e": -0.83}], "atoms_within_3.5_Å_of_the_moving_F_xyz": "F 0.00 0.00 0.00; In -1.54 -0.65 1.82; O 0.31 -1.60 1.96; In -2.02 -0.91 -1.58; In 2.23 -0.86 1.42; O -0.16 -1.98 -1.97; O -1.54 1.04 -2.13; O -2.03 -1.96 0.29; In -0.08 -2.98 0.04; Ga -1.11 2.62 -1.33; O -0.84 3.03 0.42; O -1.48 1.19 2.58; O 2.03 -2.48 -0.10; In 2.07 -1.58 -2.01", "imaginary_wavenumber_cm⁻¹": 167}, "end": {"it_is": "a fluoride ion", "its_anions": [{"atom": "F", "its_metals_(and_how_many_O_each_has)": "In at 2.14 Å (5 O), In at 2.18 Å (5 O)", "Bader_charge_e": -0.8}]}, "end_over_the_start_eV": {"r²SCAN": 1.82, "HSE06": 1.84, "DD-PBE0": 1.84, "HISS": 1.9, "HSE06, relaxed": 1.84}, "barrier_eV": {"r²SCAN": 2.18, "HSE06": 2.23, "DD-PBE0": 2.23, "HISS": 2.39, "HSE06, relaxed": 2.21}, "barrier's_range_across_methods": {"eV": 0.21, "percent_of_their_mean": 9}, "zero-point_change_eV": -0.03, "rates": {"100 °C": {"prefactor_THz": 61.0, "log10_of_the_rate_per_second": {"r²SCAN": -15.7, "HSE06": -16.3, "DD-PBE0": -16.4, "HISS": -18.5, "HSE06, relaxed": -16.1}, "range_in_decades": 2.8}, "250 °C": {"prefactor_THz": 59.0, "log10_of_the_rate_per_second": {"r²SCAN": -7.3, "HSE06": -7.7, "DD-PBE0": -7.8, "HISS": -9.3, "HSE06, relaxed": -7.6}, "range_in_decades": 2.0}, "400 °C": {"prefactor_THz": 58.0, "log10_of_the_rate_per_second": {"r²SCAN": -2.6, "HSE06": -2.9, "DD-PBE0": -3.0, "HISS": -4.1, "HSE06, relaxed": -2.8}, "range_in_decades": 1.5}}}], "barriers_of_the_other_hops_that_were_found,_in_r²SCAN_at_the_lower_cutoff_eV": [2.97, 3.29]}], "note_on_the_runs": "A run of rough relaxations has up to four, with the time of all and the steps of the longest.", "run_times": ["rough r²SCAN relaxations of a search, in our DFT code, 5 runs (177 atoms): 658 to 1,329 s each on 4 vCPUs (AMD EPYC, Intel Xeon).", "rough r²SCAN bands, with their saddles and descents, in our DFT code, 14 runs (177 atoms): 188 to 4,039 s each on 4 vCPUs (AMD EPYC, Intel Xeon).", "r²SCAN saddle search and single point, in our DFT code (177 atoms): 218 s on 8 vCPUs (AMD EPYC).", "single points in HSE06, DD-PBE0, HISS, with the search for lower states, in our DFT code, 2 runs (177 atoms): 44 to 50 s each on one H100.", "HSE06 saddle search and single point, in our DFT code (177 atoms): 42 s on one H100.", "r²SCAN relaxation and single point, in our DFT code (177 atoms): 179 s on 8 vCPUs (AMD EPYC).", "HSE06 relaxation and single point, in our DFT code (177 atoms): 29 s on one H100.", "the whole cell's rough r²SCAN force constants, by finite differences, in our DFT code, 2 runs (177 atoms): 240 to 244 s each on one H100."]}